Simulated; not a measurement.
{"material": "amorphous Si₆₅Y₂₁Ta₁₄ oxynitride with 11% N", "family": "silicate, aluminate and oxynitride glasses", "design": {"Al": 0, "Mg": 0, "Sr": 0, "La": 0, "Y": 21, "Sc": 0, "Ta": 14, "Ti": 0, "nitrogen": 11}, "nominal_atomic_percent": {"Si": 22.71, "Y": 7.34, "Ta": 4.89, "O": 57.91, "N": 7.16}, "method": "One small cell of this glass, which a learned potential quenched from the melt. r²SCAN in the DFT code relaxed the atoms without spin, in a cell whose volume the potential had set, and HSE06 was run on the result. A gap lies between a cell's highest filled and lowest empty levels at Γ, so tail and defect states count. The formation energy is from the elements' crystals and O₂ and N₂ molecules, with no correction. The quench is many orders of magnitude faster than any real melt's, and the glass has no hydrogen or pores, so a deposited film may be denser or lighter. This composition may crystallise, unmix or lose nitrogen when it is really melted.", "check_against_measurements": "None of these values has been checked against measurements.", "atoms_in_the_cell": {"N": 6, "O": 48, "Si": 19, "Ta": 4, "Y": 6}, "shows_crystalline_order": false, "formation_energy_ev_per_atom": -2.852, "r2scan_gap_ev": 3.7, "hse06_gap_ev": 4.687, "relaxation": {"converged": true, "steps": 8, "energy_change_ev": -0.218, "largest_force_left_ev_per_angstrom": 0.046}, "structure_from_the_learned_potential": {"cubic_cell_side_angstrom": 10.555, "positions_angstrom": {"N": [[0.012, 6.914, 5.743], [3.032, 3.007, 0.996], [0.546, 4.439, 4.877], [10.312, 6.426, 2.906], [10.302, 2.088, 6.325], [8.648, 4.694, 1.999]], "O": [[4.269, 3.718, 3.381], [2.213, 3.502, 7.049], [6.081, 5.076, 7.234], [9.853, 10.496, 2.68], [2.273, 6.534, 4.385], [6.668, 9.596, 4.971], [6.695, 0.975, 9.812], [3.274, 4.361, 9.233], [2.762, 1.811, 9.169], [6.498, 7.574, 6.633], [4.797, 9.701, 9.46], [9.728, 9.831, 5.822], [7.551, 6.579, 8.866], [2.388, 6.697, 7.166], [8.646, 7.08, 0.729], [9.818, 0.703, 8.484], [7.415, 9.016, 9.914], [10.151, 4.825, 7.527], [7.948, 3.302, 10.261], [6.199, 3.161, 5.436], [6.357, 5.528, 3.566], [4.764, 1.018, 3.809], [7.649, 1.546, 3.829], [7.314, 9.988, 2.436], [5.284, 8.213, 3.176], [5.368, 3.313, 10.053], [4.397, 5.404, 0.981], [9.774, 8.02, 9.105], [4.877, 6.951, 8.634], [1.639, 9.725, 2.869], [1.983, 0.828, 5.984], [4.633, 2.785, 7.457], [7.993, 7.79, 3.652], [7.126, 2.826, 7.978], [2.021, 2.343, 3.673], [8.718, 1.821, 1.544], [2.061, 4.816, 2.641], [1.755, 8.796, 5.509], [1.27, 9.619, 8.371], [0.34, 9.36, 0.488], [0.725, 3.159, 9.79], [1.209, 1.133, 0.958], [6.635, 10.065, 7.591], [6.491, 3.059, 1.976], [4.412, 9.268, 6.294], [0.148, 5.551, 0.179], [1.818, 7.584, 9.694], [8.572, 5.147, 5.326]], "Si": [[6.218, 6.553, 7.896], [3.241, 3.034, 8.203], [6.661, 2.541, 9.553], [8.319, 7.678, 9.796], [2.831, 3.35, 2.668], [4.099, 4.098, 0.144], [7.997, 3.271, 1.373], [6.04, 9.13, 6.392], [1.046, 5.566, 3.686], [6.001, 3.515, 6.975], [10.081, 5.335, 5.982], [0.634, 8.689, 9.589], [6.331, 10.036, 9.219], [0.697, 10.359, 1.716], [1.664, 7.214, 5.842], [9.706, 5.933, 1.322], [1.849, 2.25, 10.518], [6.715, 8.878, 3.505], [8.352, 0.682, 2.643]], "Ta": [[0.227, 0.215, 6.961], [5.883, 2.441, 3.716], [1.299, 2.705, 5.535], [8.149, 5.826, 3.629]], "Y": [[1.266, 5.538, 8.934], [9.559, 2.828, 8.451], [4.38, 6.142, 2.957], [3.446, 8.487, 8.309], [10.316, 8.616, 4.164], [3.217, 10.143, 4.525]]}}, "structure_relaxed_by_dft": {"cubic_cell_side_angstrom": 10.555, "positions_angstrom": {"N": [[0.031, 6.931, 5.695], [3.007, 2.992, 1.025], [0.601, 4.461, 4.88], [10.376, 6.455, 2.855], [10.286, 2.147, 6.352], [8.684, 4.692, 2.015]], "O": [[4.272, 3.692, 3.393], [2.153, 3.524, 7.159], [6.043, 5.093, 7.224], [9.826, 10.48, 2.664], [2.322, 6.539, 4.36], [6.661, 9.566, 4.92], [6.736, 0.952, 9.804], [3.275, 4.349, 9.285], [2.782, 1.78, 9.209], [6.473, 7.582, 6.599], [4.811, 9.749, 9.436], [9.712, 9.881, 5.806], [7.554, 6.576, 8.829], [2.391, 6.74, 7.149], [8.644, 7.047, 0.712], [9.67, 0.751, 8.442], [7.405, 8.988, 9.893], [10.175, 4.865, 7.518], [7.918, 3.315, 10.286], [6.212, 3.133, 5.48], [6.397, 5.439, 3.598], [4.804, 1.026, 3.781], [7.647, 1.518, 3.817], [7.31, 9.959, 2.409], [5.362, 8.089, 3.107], [5.331, 3.233, 10.078], [4.447, 5.373, 0.983], [9.776, 7.999, 9.103], [4.892, 7.003, 8.633], [1.608, 9.744, 2.889], [1.964, 0.869, 6.053], [4.598, 2.793, 7.464], [8.025, 7.76, 3.634], [7.09, 2.846, 8.015], [2.038, 2.297, 3.713], [8.707, 1.817, 1.537], [2.081, 4.793, 2.652], [1.773, 8.802, 5.446], [1.198, 9.664, 8.366], [0.345, 9.34, 0.495], [0.709, 3.106, 9.778], [1.186, 1.122, 0.96], [6.657, 10.042, 7.568], [6.495, 3.049, 1.994], [4.418, 9.316, 6.281], [0.157, 5.531, 0.139], [1.815, 7.613, 9.674], [8.601, 5.122, 5.31]], "Si": [[6.208, 6.584, 7.878], [3.223, 3.024, 8.257], [6.657, 2.515, 9.583], [8.317, 7.659, 9.781], [2.818, 3.316, 2.707], [4.093, 4.062, 0.184], [7.99, 3.283, 1.393], [6.042, 9.143, 6.357], [1.073, 5.591, 3.673], [5.975, 3.526, 7.006], [10.107, 5.354, 5.97], [0.618, 8.698, 9.576], [6.349, 10.025, 9.19], [0.679, 10.351, 1.717], [1.688, 7.229, 5.811], [9.745, 5.94, 1.306], [1.841, 2.231, 10.532], [6.732, 8.836, 3.469], [8.335, 0.662, 2.617]], "Ta": [[0.157, 0.254, 6.996], [5.91, 2.443, 3.746], [1.297, 2.736, 5.596], [8.154, 5.814, 3.628]], "Y": [[1.31, 5.572, 8.909], [9.536, 2.888, 8.454], [4.394, 6.098, 2.966], [3.452, 8.536, 8.321], [10.339, 8.624, 4.151], [3.143, 10.277, 4.587]]}}, "run_times": ["a learned potential's quench at 7 K/ps in LAMMPS, 4 melts to a run, 4 runs (398 to 401 atoms): 3,518 to 3,963 s each on 4 vCPUs (AMD EPYC).", "a learned potential's quench of 6 small cells in LAMMPS (80 atoms): 219 s on 4 vCPUs (AMD EPYC).", "r²SCAN relaxation, 6 runs (80 to 83 atoms): 29 to 152 s each on 16 vCPUs (AMD EPYC, Intel Xeon).", "r²SCAN single point, 6 runs (80 to 83 atoms): 11 to 19 s each on 16 vCPUs (Intel Xeon).", "HSE06 single point, 6 runs (80 to 83 atoms): 19 to 42 s each on 16 vCPUs (Intel Xeon)."]}